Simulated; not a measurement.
{"formula": "La2GdB10O19", "space_group": "C2", "property": "effective masses", "method": {"name": "r²SCAN without spin–orbit coupling or phonons, as the bare bands' conductivity masses, averaged over each edge's carriers at 300 K", "program": "The DFT code and BoltzTraP2 26.3.1"}, "notes": ["A carrier's mass is the harmonic mean over directions.", "The distance to the next band is the least at one k-point, among the states within 0.1 eV of the edge.", "A density-of-states mass is that of one band with both spins which would hold as many carriers.", "Spin–orbit coupling on its heavy atoms can change the masses markedly.", "The moments are held in their order, which a real crystal may have lost at 300 K. Another order, even of nearly the same energy, can halve or double a heavy mass.", "Values are capped at 50 mₑ. A heavier mass is only rough, and the interpolation's noise can make it far too light.", "Coordinates of k are in the reciprocal axes of the conventional cell.", "The remaining notes are on the crystal's structure and ground state.", "The gap in r²SCAN is typically 20 to 30% too narrow, by our tests.", "r²SCAN can choose the wrong magnetic order, or give one to a crystal that really has none."], "caution": "Some of these results are doubtful; see the notes after them.", "values": {"electron_mass_mₑ": "over 50", "electron_masses_by_direction_mₑ": {"along a": "over 50", "along b": "over 50", "normal to the ab plane": "over 50"}, "electron_density_of_states_mass_mₑ": 35, "effective_density_of_conduction_states_at_300_K_per_cm3": 5.3e+21, "conduction_bottom_at": "Γ", "distance_to_the_next_conduction_band_of_its_spin_eV": 0.0, "distance_to_the_conduction_bottom_of_the_other_spin_eV": 1.01, "hole_mass_mₑ": 23, "hole_masses_by_direction_mₑ": {"along b": 10, "along a": 38, "normal to the ab plane": "over 50"}, "hole_density_of_states_mass_mₑ": 11, "effective_density_of_valence_states_at_300_K_per_cm3": 8.8e+20, "valence_top_at": "near k = (0, 0.4, 0.44)", "distance_to_the_next_valence_band_of_its_spin_eV": "over 3", "distance_to_the_valence_top_of_the_other_spin_eV": "over 3"}, "structure": {"cell": {"a": 10.925, "b": 6.594, "c": 9.145, "beta": 92.23}, "sites": [["La", "4c", 0.1599, 0, 0.6386], ["Gd", "2a", 0, 0.1911, 0], ["B", "4c", 0.0325, 0.6761, 0.3813], ["B", "4c", 0.0721, 0.3119, 0.3774], ["B", "4c", 0.1124, 0.4489, 0.7641], ["B", "4c", 0.1732, 0.9835, 0.3007], ["B", "4c", 0.2282, 0.9829, 0.0342], ["O", "2b", 0, 0.2403, 0.5], ["O", "4c", 0.0119, 0.2975, 0.7552], ["O", "4c", 0.0751, 0.8806, 0.3788], ["O", "4c", 0.0714, 0.6477, 0.714], ["O", "4c", 0.1187, 0.5188, 0.3898], ["O", "4c", 0.1417, 0.0025, 0.1425], ["O", "4c", 0.1499, 0.4527, 0.9257], ["O", "4c", 0.1815, 0.1864, 0.3679], ["O", "4c", 0.1803, 0.0102, 0.8984], ["O", "4c", 0.214, 0.3723, 0.6814]], "relaxed_in": "r²SCAN", "starting_structure": "a guess, made by putting other elements into another crystal's structure, and relaxing or resizing it with learned potentials"}, "ground_state": {"method": "r²SCAN", "program": "dft", "energy_above_hull_meV_per_atom": 42, "magnetic_order": "ferromagnetic", "kind_of_order_is_decided_in_this_method": false}, "notes_on_the_results": {"notes": ["Electrons, whose edge lies at Γ: 1500 mₑ along a, 3600 along b and 5800 normal to the ab plane, with a harmonic mean of 2700. Their density-of-states mass, that of one band with both spins which would hold as many carriers as all their valleys do, is 35.4 mₑ. At the edge's own wavevector, the next band of its spin lies 0.02 eV higher. Among the states within 0.1 eV of the edge, that vertical distance falls to zero. The other spin's edge lies about 1.01 eV higher.", "Holes, whose edge lies at a point near k = (0, 0.4, 0.44): 10.2 mₑ along b, 37.6 along a and 200 normal to the ab plane, with a harmonic mean of 23.2. Their density-of-states mass, that of one band with both spins which would hold as many carriers as all their valleys do, is 10.7 mₑ. At the edge's own wavevector, the next band of its spin lies 3.44 eV lower. Among the states within 0.1 eV of the edge, that vertical distance falls to about 3.28 eV. The other spin's edge lies about 3.34 eV lower.", "The gap of these bands, 1.25 eV, is well under HSE06's, 2.73, so their edges may be other states than the real ones, or have other shapes.", "The remaining notes are on the crystal's structure and ground state.", "The crystal's relaxation moved far from the starting structure.", "The magnetic order is undecided, since the lowest states are too close to rank with confidence."], "on_the_method": {"known_error": "We have no test on magnets or on bands as narrow as its electrons' and holes', whose masses depend strongly on the functional, and whose real carriers often hop as small polarons."}}, "run_times": {"this_property": ["r²SCAN single point with band energies, 5 runs (32 atoms, 128 k-points, spin-polarised): from 87 s (bands at 1 k-point) to 6.3 min (bands at 320 k-points) on 16 vCPUs (Intel Xeon), summing to 15 min.", "BoltzTraP2, band interpolation and Boltzmann transport (32 atoms, 8 bands, 122 irreducible k-points): 4 s on 4 vCPUs (AMD EPYC).", "Together these used 4.1 vCPU-hours."]}}